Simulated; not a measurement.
{"property": "nucleation of a metal on a surface: a small cluster, flat against heaped", "metal": "Mo", "atoms": 4, "substrate": "θ-TaN(0001), with a full layer of NH in the places of the next N", "series": ["Mo clusters on θ-TaN(0001), with a full layer of NH in the places of the next N, by the number of atoms", "Clusters of 4 atoms on θ-TaN(0001), with a full layer of NH in the places of the next N, by the metal", "Clusters of 4 Mo atoms, by the substrate"], "slab": "The slab was cut from the bulk crystal, with 7 atomic layers, and Ta outermost on both sides before its top was covered. The lowest 3 are held at the bulk's places. Its cell has 108 atoms. θ-TaN has the structure of WC, and isn't the usual hexagonal phase, ε. Barrier films are mostly cubic or amorphous. The full, ordered layer is an idealised ending.", "method": "Plane-wave PAW DFT, with a dipole correction, a 3×3 k-mesh and 0.15 eV of Gaussian smearing, from which the energies are extrapolated to none. PBEsol (cutoff 510 eV) chose the structures. r²SCAN+rVV10 (510 eV) and RPBE (510 eV) relaxed those again wherever they give a value, with no wider search. All are on r²SCAN+rVV10's lattice. In the DFT code each final energy had a search for lower electronic states with collinear spins, which doesn't try every magnetic order. There is no spin–orbit, zero-point or thermal term, and no vibrations were calculated. The free atom is in each method's lowest state, which needn't be the real atom's.", "search": "The learned potentials PET-MAD-S v1.6.0 and PET-OMat-S v1.0.0 (with D3) and a third one relaxed 558 random, grown and altered starts, some of them as deep as the lone adatom, and any that split or came within 4.3 Å of its periodic image was dropped. PBEsol at 450 eV on a 2×2 k-mesh shifted off Γ began to relax 31 of their low structures, and went on with 8, of which 4 had the full settings. A potential also chose some of the relaxations' steps, but every structure here ends on DFT's own forces (at most 0.06 eV/Å, or 0.08 in the other relaxed methods).", "definitions": "A cluster is heaped if an atom sits on top of others, or stands over 1.2 Å above one and clearly further from the slab, so an upright one counts. Any other is called flat, and can be tilted, puckered or even three-dimensional. Either may be a saddle. One under which a bond of the slab has parted counts apart, as reacted. Reactions, alloying and defects weren't searched for. But for their difference, the energies are of the lower of flat and heaped, and a positive binding is a gain.", "known_errors": "This method missed our own marks against measurements. In r²SCAN+rVV10, dimers' binding on metals had a median error of 47% (0.09 eV; always guessing the measured median gives 34%), too strong in 6 of 14, with the right sign in 10 of 11 changes over 0.1 eV. Lone atoms' binding, nearly all on metals, had a median error of 26% (0.53 eV; always guessing the measured median gives 15%), too strong in 21 of 26, with the right sign in 48 of 62 changes over 0.1 eV. Whether the flat cluster of six is the lower gave the observed wetting in 50 of 59 pairs, and wrongly said 'wets' in 9 and 'does not wet' in 0, while guessing that metals alone are wetted gets 50. No nitride, silica or passivated face was among these. A search of twice the effort from another seed, on 25 random pairs of this sort, ended over 0.1 eV lower for 8 of 129 structures and as much higher for 1 (by at most 1.2 eV, or 11% of that one's binding against free atoms). It found 6 forms that the first hadn't, and missed 3. With a denser mesh (and a metal one layer thicker) or a wider sheet, the binding per atom of 12 clusters of four against free atoms moved by at most 0.09 eV (2%). Heaped less flat moved by at most 0.11 eV (10% of its mean size), but for one case whose new search missed the lowest heap, by 2.0 eV.", "doubts": ["Some of these results are doubtful; see the notes after them."], "energies_eV": {"heaped less flat, for the whole cluster (positive if flat is lower)": {"PBEsol": -3.53, "r²SCAN+rVV10": -2.78, "RPBE": -2.83}, "binding per atom, against lone adatoms": {"PBEsol": 0.96, "r²SCAN+rVV10": 0.66, "RPBE": 1.0}, "binding of the last atom, against a lone adatom": {"PBEsol": 1.63, "r²SCAN+rVV10": 1.04, "RPBE": 1.39}, "energy per atom over the bulk metal": {"PBEsol": 2.46, "r²SCAN+rVV10": 2.57, "RPBE": 2.51}, "binding per atom, against free atoms": {"PBEsol": 4.66, "r²SCAN+rVV10": 3.42, "RPBE": 3.14}, "binding against two clusters, of 2 and 2 atoms": {"PBEsol": 2.91, "r²SCAN+rVV10": 2.26, "RPBE": 1.97}}, "agreement_on_the_sign": {"heaped less flat, for the whole cluster (positive if flat is lower)": "all 3 methods agree", "binding per atom, against lone adatoms": "all 3 methods agree"}, "reacted_over_the_lowest_intact_in_PBEsol_eV": -4.86, "structures_in_PBEsol": {"surface_cell_ang": [[10.15, 0.0], [-5.07, 8.79]], "flat": {"shape": "planar", "raised_atoms": 0, "distances_between_neighbours_ang": [2.14, 2.19, 2.46, 2.57, 2.96], "each_atom's_nearest_in_the_slab_ang": ["N 2.13, H 2.28, N 2.30, H 2.30, H 2.41", "H 2.09, N 2.10, N 2.35, H 2.37", "H 2.14, N 2.20, H 2.34", "N 2.10, H 2.19, H 2.31"], "heights_over_the_clean_slab's_highest_atom_but_H_ang": [1.65, 1.77, 2.23, 2.16], "largest_move_of_a_slab_atom_but_H_ang": 0.25, "bader_charge_e": 1.59, "atoms'_Hirshfeld_moments_muB": [-0.2, 0.3, 0.5, -0.1], "moment_of_the_cell_muB": 0.6, "work_function_eV": 3.72, "binding_within_the_cluster_lifted_off_and_frozen_eV": 11.43, "binding_of_that_frozen_cluster_to_the_slab_eV": 3.68, "distance_to_its_periodic_image_ang": 6.7, "atoms_from_its_middle_ang": ["Mo -0.58 1.72 -0.30", "Mo 1.47 0.18 -0.19", "Mo -1.42 -0.21 0.28", "Mo 0.53 -1.70 0.21"], "nearest_slab_atoms_ang": ["H -0.15 -0.23 -1.43", "N 0.35 0.66 -1.89", "N 0.30 -2.23 -1.81", "H -0.37 -2.94 -1.35", "N -2.14 -0.73 -1.73", "H -2.72 2.17 -0.95", "N -2.22 2.11 -1.86", "H -2.51 -1.61 -1.25", "N 2.83 -0.80 -1.83", "H 3.31 -1.09 -0.96", "H 0.54 3.77 -0.91", "H 2.88 2.26 -0.90", "N 0.33 3.59 -1.90", "Ta -0.53 2.13 -3.18", "N 2.86 2.14 -1.93", "Ta 2.04 0.66 -3.17", "H 2.86 -3.74 -0.90"]}, "heaped": {"shape": "three-dimensional", "raised_atoms": 1, "distances_between_neighbours_ang": [2.35, 2.35, 2.49, 2.5, 2.5, 2.77], "each_atom's_nearest_in_the_slab_ang": ["N 2.10, N 2.10, N 2.23", "N 2.04, N 2.08, N 2.14, H 2.32", "N 2.04, N 2.08, N 2.14, H 2.32", "H 3.01, N 3.27"], "heights_over_the_clean_slab's_highest_atom_but_H_ang": [1.14, 1.17, 1.17, 3.01], "largest_move_of_a_slab_atom_but_H_ang": 0.76, "bader_charge_e": 2.04, "atoms'_Hirshfeld_moments_muB": [0.0, 0.0, 0.0, 0.0], "moment_of_the_cell_muB": 0.0, "work_function_eV": 3.33, "binding_within_the_cluster_lifted_off_and_frozen_eV": 10.86, "binding_of_that_frozen_cluster_to_the_slab_eV": 7.78, "distance_to_its_periodic_image_ang": 7.9, "atoms_from_its_middle_ang": ["Mo -0.73 1.26 -0.48", "Mo -0.88 -1.24 -0.45", "Mo 1.51 0.14 -0.45", "Mo 0.09 -0.16 1.39"], "nearest_slab_atoms_ang": ["N 1.11 2.03 -1.14", "N -2.31 0.05 -1.14", "N 0.93 -1.61 -1.42", "N 3.38 0.08 -1.50", "N -1.76 -2.89 -1.50", "N -1.72 2.98 -1.49", "H 1.25 -2.16 -0.55", "H 3.97 -0.02 -0.66", "H -1.97 -3.45 -0.66", "H -2.00 3.47 -0.62", "H 1.52 2.81 -0.60", "H -3.19 0.08 -0.60", "Ta -0.01 0.02 -2.86", "Ta 2.51 1.58 -2.81", "Ta -2.62 -1.38 -2.81", "Ta -2.59 1.53 -2.80", "Ta -0.03 3.01 -2.80", "Ta 2.52 -1.40 -2.85", "Ta -0.05 -2.88 -2.85"]}, "reacted": {"shape": "three-dimensional", "distances_between_neighbours_ang": [2.42, 2.43, 2.43, 2.55, 2.55, 2.55], "each_atom's_nearest_in_the_slab_ang": ["H 1.87, N 2.02, N 2.02, N 2.22", "H 1.87, N 2.02, N 2.02, N 2.22", "H 1.87, N 2.02, N 2.02, N 2.22", "H 1.95, H 1.95, H 1.95"], "heights_over_the_clean_slab's_highest_atom_but_H_ang": [1.26, 1.26, 1.26, 3.19], "slab_bonds_parted": {"H–N": 3}, "largest_move_of_a_slab_atom_but_H_ang": 0.12, "bader_charge_e": 3.81, "atoms'_Hirshfeld_moments_muB": [0.0, 0.0, 0.0, 0.0], "moment_of_the_cell_muB": 0.0, "work_function_eV": 3.39, "distance_to_its_periodic_image_ang": 8.0, "atoms_from_its_middle_ang": ["Mo -0.73 -1.27 -0.48", "Mo 1.47 0.00 -0.48", "Mo -0.74 1.27 -0.48", "Mo 0.00 0.00 1.45"], "nearest_slab_atoms_ang": ["H -0.97 1.69 1.32", "H 1.95 0.01 1.32", "H -0.97 -1.68 1.33", "N 0.88 1.52 -1.67", "N -1.76 0.00 -1.67", "N 0.88 -1.53 -1.67", "N -1.69 2.92 -1.63", "N 3.37 0.00 -1.63", "N -1.69 -2.92 -1.63", "H 4.00 0.00 -0.81", "H -2.00 3.46 -0.81", "H -2.00 -3.46 -0.80", "Ta 0.00 0.00 -3.03", "Ta 0.00 2.94 -2.95", "Ta -2.56 1.47 -2.95", "Ta 2.55 1.47 -2.95", "Ta 2.55 -1.48 -2.95", "Ta -2.55 -1.48 -2.95", "Ta 0.00 -2.95 -2.95"]}}, "lone_adatom": {"binding_against_the_free_atom_eV": {"PBEsol": 3.7, "r²SCAN+rVV10": 2.76, "RPBE": 2.13}, "in_PBEsol": {"each_atom's_nearest_in_the_slab_ang": ["N 1.95, N 1.95, N 1.95"], "heights_over_the_clean_slab's_highest_atom_but_H_ang": [1.0], "largest_move_of_a_slab_atom_but_H_ang": 0.17, "atoms'_Hirshfeld_moments_muB": [1.6], "moment_of_the_cell_muB": 2.1, "work_function_eV": 2.87}}, "free_atom's_unpaired_electrons": {"PBEsol": 6.0, "r²SCAN+rVV10": 6.0, "RPBE": 6.0}, "bulk_metal_cohesive_energy_eV": {"PBEsol": 7.12, "r²SCAN+rVV10": 5.99, "RPBE": 5.65}, "clean_slab_in_PBEsol": {"work_function_eV": 2.85}, "other_runs": "Those of the lone adatom, the clean slab and the other references are in this pair's record of two atoms, and each smaller cluster's in its own.", "notes_on_the_results": {"doubts": ["With 1, 2, 3 and 4 Mo a reacted structure lies lower in PBEsol, so the intact ones that the energies use are only metastable.", "The program questioned the state or energy of the flat cluster in r²SCAN+rVV10 (lower_energy_magnetic_state), the heaped cluster in r²SCAN+rVV10 (unconfirmed_state) and the clean slab in r²SCAN+rVV10 (lower_energy_magnetic_state).", "The clean slab is magnetic in r²SCAN+rVV10, which may be an artefact, and the energies there include whatever of that magnetism the metal quenches."]}, "run_times": ["relaxations with a learned potential, and not DFT, 5 runs (112 atoms): 1 to 29 s each on one shared H100.", "search for a cluster's structures on the learned potential PET-MAD-S v1.6.0 (112 atoms): 1,347 s on 8 vCPUs (AMD EPYC).", "search for a cluster's structures on the learned potential PET-OMat-S v1.0.0 (112 atoms): 660 s on 8 vCPUs (Intel Xeon).", "PBEsol points of a first look at a cluster, in the DFT code, 9 runs (112 atoms): 202 to 459 s each on 16 vCPUs (AMD EPYC).", "PBEsol points of a first look at a cluster (first steps chosen on PET-MAD-S v1.6.0, corrected to them), in the DFT code, 6 runs (112 atoms): 238 to 454 s each on 16 vCPUs (AMD EPYC).", "PBEsol points of a first look at a cluster (first steps chosen on PET-OMat-S v1.0.0, corrected to them), in the DFT code, 7 runs (112 atoms): 218 to 933 s each on 16 vCPUs (AMD EPYC, Intel Xeon).", "PBEsol points that relax a cluster (first steps chosen on PET-OMat-S v1.0.0, corrected to them), in the DFT code (112 atoms): 1,013 s on 16 vCPUs (AMD EPYC).", "PBEsol points that relax a cluster (first steps chosen on PET-MAD-S v1.6.0, corrected to them), in the DFT code (112 atoms): 1,047 s on 8 vCPUs (AMD EPYC).", "PBEsol points that relax a cluster, in the DFT code (112 atoms): 162 s on 8 vCPUs (AMD EPYC).", "PBEsol points that relax a cluster, with the search for lower states (first steps chosen on PET-OMat-S v1.0.0, corrected to them), in the DFT code (112 atoms): 3,053 s on 32 vCPUs (Intel Xeon).", "PBEsol points that relax a cluster, with the search for lower states, in the DFT code, 2 runs (112 atoms): 524 to 632 s each on 32 vCPUs (Intel Xeon).", "search for a cluster's structures at the lone adatom's depth, on the learned potential PET-MAD-S v1.6.0, 3 runs (112 atoms): 224 to 313 s each on 16 vCPUs (AMD EPYC, Intel Xeon).", "search for a cluster's structures at the lone adatom's depth, on the learned potential PET-OMat-S v1.0.0, 3 runs (112 atoms): 186 to 228 s each on 16 vCPUs (AMD EPYC).", "PBEsol points of a first look at a cluster (first steps chosen on PET-MAD-S v1.6.0, corrected to them), in the DFT code, 6 runs (112 atoms): 22 to 35 s each on one H100.", "PBEsol points of a first look at a cluster (first steps chosen on PET-OMat-S v1.0.0, corrected to them), in the DFT code, 2 runs (112 atoms): 26 to 28 s each on one H100.", "PBEsol points that relax a cluster (first steps chosen on PET-MAD-S v1.6.0, corrected to them), in the DFT code, 2 runs (112 atoms): 26 to 35 s each on one H100.", "PBEsol points that relax a cluster (first steps chosen on PET-OMat-S v1.0.0, corrected to them), in the DFT code (112 atoms): 38 s on one H100.", "PBEsol points that relax a cluster, with the search for lower states (first steps chosen on PET-MAD-S v1.6.0, corrected to them), in the DFT code (112 atoms): 58 s on one H100.", "r²SCAN+rVV10 points that relax a cluster, with the search for lower states (first steps chosen on PET-OMat-S v1.0.0, corrected to them), in the DFT code (112 atoms): 1,266 s on 32 vCPUs (AMD EPYC).", "RPBE points that relax a cluster, with the search for lower states (first steps chosen on PET-OMat-S v1.0.0, corrected to them), in the DFT code (112 atoms): 1,630 s on 32 vCPUs (AMD EPYC).", "PBEsol single points of a cluster lifted off its slab, with the search for lower states, in the DFT code, 2 runs (4 atoms): 69 to 157 s each on 8 vCPUs (Intel Xeon).", "r²SCAN+rVV10 points that relax a cluster, with the search for lower states, in the DFT code (112 atoms): 5,125 s on 32 vCPUs (AMD EPYC).", "RPBE points that relax a cluster, with the search for lower states, in the DFT code (112 atoms): 684 s on 32 vCPUs (Intel Xeon)."]}